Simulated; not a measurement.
{"formula": "Rb2NbO2F3", "space_group": "Pnma", "property": "orbital make-up of the electronic states", "method": {"name": "r²SCAN, with Löwdin's projections of the states", "program": "our DFT code", "known_error": "In our tests on 61 crystals, our DFT code and VASP agreed within 0.05 eV on a centre and 1 point on a share nine times in ten, but another choice of orbitals often changes a share by 10 to 60% of itself, and typically moves a centre by 0.1 eV, or by 0.3 for an early metal's d and 0.7 for a metal's p."}, "notes": ["Our DFT code projects the states on free atoms' orbitals, made orthogonal by Löwdin's method, and our own script averages over energy, so counts and shares are approximate.", "A shell's centre is the mean energy of the middle 80% of its filled states, over all its element's atoms, and its marks are the means around their 10% and 90% points. Its count includes its share of the bonds, so a formally empty shell has one too.", "What a shell has below the lowest energy that is counted, as in the 2s bands of N, O and F, is left out, so its count can be short.", "Energies are from the valence-band top, and states are counted down to −12 eV, or −17 for Rb 4p. A shell may have gaps between its marks, so its centre is a mean and needn't be a level. Weight in a distant band can pull a mark far out, and the centre too.", "The shares of the highest filled and the lowest empty state are means over any states that are degenerate with them. Those within 0.3 eV can differ, since a flatter band nearby can outweigh that state.", "The rest of the states lies in shells that aren't named, such as most elements' outer s, or in no orbital, as between the atoms. Most metals' empty p shells aren't projected on, so their neighbours' counts and shares take in part of that weight.", "These states are calculated without spin–orbit coupling, which would split Rb 4p.", "The remaining notes are on the crystal's structure and ground state.", "In a wide-gap oxide of Ti, V, Nb, Ta, Mo or W, the gap in r²SCAN is typically 0 to 15% below the measured edge of absorption, by our tests."], "structure": {"cell": {"a": 7.752, "b": 5.808, "c": 12.349}, "sites": [["Rb", "4c", 0.0092, 0.25, 0.2351], ["Rb", "4c", 0.1408, 0.25, 0.5819], ["Nb", "4c", 0.1302, 0.25, 0.9343], ["O", "4a", 0, 0, 0], ["O", "4c", 0.0292, 0.25, 0.8062], ["F", "4c", 0.2843, 0.25, 0.0821], ["F", "8d", 0.1883, 0.5171, 0.3919]], "relaxed_in": "r²SCAN", "starting_structure": "a guess, made by putting other elements into another crystal's structure, and relaxing or resizing it with learned potentials"}, "values": {"filled_shells": {"Rb 4p": {"electrons_per_atom": 6.0, "centre_eV": -8.11, "lower_mark_eV": -8.4, "upper_mark_eV": -7.8}, "Nb 4d": {"electrons_per_atom": 2.5, "centre_eV": -3.08, "lower_mark_eV": -4.5, "upper_mark_eV": -1.1}, "O 2p": {"electrons_per_atom": 4.8, "centre_eV": -1.4, "lower_mark_eV": -3.7, "upper_mark_eV": -0.1}, "F 2p": {"electrons_per_atom": 5.7, "centre_eV": -2.5, "lower_mark_eV": -3.8, "upper_mark_eV": -1.4}}, "shares_within_0.3_eV_of_the_valence_band_top_percent": {"O 2p": 92, "F 2p": 6, "Nb 4d": 1, "the rest": 2}, "shares_within_0.3_eV_of_the_conduction_band_bottom_percent": {"Nb 4d": 85, "F 2p": 9, "O 2p": 2, "the rest": 4}, "shares_of_the_highest_filled_state_percent": {"O 2p": 95, "F 2p": 3, "the rest": 2}, "shares_of_the_lowest_empty_state_percent": {"Nb 4d": 87, "F 2p": 9, "the rest": 4}}, "ground_state": {"method": "r²SCAN", "program": "our DFT code", "energy_above_hull_meV_per_atom": 0, "magnetic_order": "none"}, "notes_on_the_results": {"notes": ["The highest energy at which Rb 4p holds most of the states is −7.86 eV, and the next band begins 3.20 eV above that."]}, "run_times": {"this_property": ["Our DFT code, r²SCAN single point with density of states (32 atoms, 60 k-points, 350-point k-mesh for the density of states): 2.0 min on 16 vCPUs (Intel Xeon)."]}}